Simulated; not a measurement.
{"formula": "RaPbBr4", "space_group": "P4/mmm", "property": "orbital make-up of the electronic states", "method": {"name": "r²SCAN+rVV10, with Löwdin's projections of the states", "program": "our DFT code", "known_error": "In our tests on 61 crystals, our DFT code and VASP agreed within 0.05 eV on a centre and 1 point on a share nine times in ten, but another choice of orbitals often changes a share by 10 to 60% of itself, and typically moves a centre by 0.1 eV, or by 0.3 for an early metal's d and 0.7 for a metal's p."}, "notes": ["Our DFT code projects the states on free atoms' orbitals, made orthogonal by Löwdin's method, and our own script averages over energy, so counts and shares are approximate.", "A shell's centre is the mean energy of the middle 80% of its filled states, over all its element's atoms, and its marks are the means around their 10% and 90% points. Its count includes its share of the bonds, so a formally empty shell has one too.", "Energies are from the valence-band top, and states are counted down to −17 eV. A shell may have gaps between its marks, so its centre is a mean and needn't be a level. Weight in a distant band can pull a mark far out, and the centre too.", "The shares of the highest filled and the lowest empty state are means over any states that are degenerate with them. Those within 0.3 eV can differ, since a flatter band nearby can outweigh that state.", "The rest of the states lies in shells that aren't named, such as most elements' outer s, or in no orbital, as between the atoms. Most metals' empty p shells aren't projected on, so their neighbours' counts and shares take in part of that weight.", "The empty d shell of Ra is projected on for the shares, and not for the counts.", "The d shell of Ra is wide enough to take in part of the neighbours' states, so its weight in the filled states can be too high.", "These states are calculated without spin–orbit coupling, which would split Br 4p and Pb 6p.", "The remaining notes are on the crystal's structure and ground state.", "Nearly all the compounds of Ra from which the hull is built are copies of like elements' compounds, so a missing competing phase is likelier than usual.", "Without spin–orbit coupling, the gap in r²SCAN+rVV10 of a halide of Tl or Pb is typically about 10% too narrow.", "With spin–orbit coupling a gap in r²SCAN+rVV10 is usually too narrow, so it needn't be nearer the real one than the gap without."], "structure": {"cell": {"a": 5.334, "c": 7.651}, "sites": [["Ra", "1a", 0, 0, 0], ["Pb", "1d", 0.5, 0.5, 0.5], ["Br", "4i", 0, 0.5, 0.2663]], "relaxed_in": "r²SCAN+rVV10", "starting_structure": "a guess, made by putting other elements into another crystal's structure, with its cell estimated from like compounds, by learned potentials and a fit to DFT's volumes"}, "values": {"filled_shells": {"Pb 6s": {"electrons_per_atom": 2.0, "centre_eV": -6.42, "lower_mark_eV": -7.1, "upper_mark_eV": -1.9}, "Pb 6p": {"electrons_per_atom": 1.3, "centre_eV": null, "lower_mark_eV": null, "upper_mark_eV": -1.3}, "Br 4p": {"electrons_per_atom": 5.6, "centre_eV": -1.14, "lower_mark_eV": -2.3, "upper_mark_eV": -0.3}}, "shares_within_0.3_eV_of_the_valence_band_top_percent": {"Br 4p": 96, "Pb 6s": 2, "Ra 6d": 1, "the rest": 1}, "shares_within_0.3_eV_of_the_conduction_band_bottom_percent": {"Pb 6p": 78, "Ra 6d": 6, "Br 4p": 4, "the rest": 12}, "shares_of_the_highest_filled_state_percent": {"Br 4p": 99, "the rest": 1}, "shares_of_the_lowest_empty_state_percent": {"Pb 6p": 80, "Ra 6d": 8, "the rest": 12}}, "ground_state": {"method": "r²SCAN+rVV10", "program": "our DFT code", "energy_above_hull_meV_per_atom": 54, "magnetic_order": "none"}, "notes_on_the_results": {"notes": ["Part of Pb 6p lies far down, among the s bands, which pull its lower mark down to −13.4 eV, and can pull its centre too, which comes out at −3.25 eV, so neither is given as a value."]}, "run_times": {"this_property": ["Our DFT code, r²SCAN+rVV10 single point with density of states, 2 runs (6 atoms, 100 k-points, 968-point k-mesh for the density of states): 11 to 14 s each on 16 vCPUs (Intel Xeon).", "Of these, the runs added for the analysis of the shells (methods run: r²SCAN+rVV10) used 2.9 vCPU-minutes.", "Of these, the runs added for the analysis of the band edges (methods run: r²SCAN+rVV10) used 3.7 vCPU-minutes.", "A calculation may also rest on runs that weren't added for it."]}}